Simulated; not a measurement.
{"property": "how strain changes a point defect's energies", "host": "wurtzite AlN", "formula": "AlN", "defect": "O on a site of N paired with an interstitial H", "symbol": "O_N–H_i", "method": "Plane-wave PAW DFT, in a supercell of 160 sites with one k-point away from Γ, Gaussian smearing of 0.01 eV and no symmetry, at 0 K and without vibrations, dispersion or spin–orbit coupling. Each charge starts from its own lowest site, structure and spin, which a search of many sites, rebonded shapes and random moves had found in r²SCAN and HSE06, without strain and with an older build. HSE06 relaxed the atoms to 0.005 eV/Å without strain, and to 0.01 at each strain of the series. DD-r²SCAN and r²SCAN each moved the atoms again, without strain. Each method has its own lattice and elastic constants, and its cutoff's middle is 510 eV in HSE06, 570 eV in DD-r²SCAN and 570 eV in r²SCAN. DD-r²SCAN is a dielectric-dependent global hybrid on r²SCAN, whose 23.6% of exact exchange is the inverse of r²SCAN's optical permittivity. G₀W₀ gives only the slope of the host's gap, on r²SCAN's orbitals and lattice and among 6×6×2 k-points, and warned that its gap or screening isn't converged. Each relaxed cell was searched for lower electronic states. A strained one starts from the unstrained structure and magnetic order, so another form may come lower under strain. Dipoles come from the stress less the perfect supercell's, averaged over the defect's own symmetry. Charged formation energies have Kumagai and Oba's correction, with r²SCAN's static permittivity and its slope in the strain. Their dipoles take the band edge's own slope, in place of the program's estimated offset.", "known_error": "Against measurements, and as a share of their mean size, HSE06 missed the volumes of 12 dopants in Si, Ge, GaAs and diamond by 20% on average, the pressure shifts of 16 levels in Si, Ge, GaAs and InP by 19%, and the traceless dipoles of 6 defects in Si and diamond by 26%, with every clear sign right. Most of those levels' shifts are largely the band's own. No other host was checked, and so no oxide or nitride.", "definitions": "Strain and stress are positive in tension. The conventional cell's a lies along x and its b in the plane of x and y, and tensors are listed as xx, yy, zz, yz, xz and xy. The elastic dipole is minus the formation energy's slope in the strain, with the atoms' chemical potentials fixed. The relaxation volume is that energy's slope in the pressure, where 1 Å³ is 6.24 meV/GPa. It's the crystal's change of volume at a fixed number of sites. An atom's listed neighbours are only its nearest, and may leave out bonds that are over about a tenth longer. A charged defect's values depend on where its electrons go, and have the Fermi level tied to the valence band's top unless they name the conduction band. Where a strain splits either edge, dipoles and slopes take its mean, while the series takes the highest valence state and the lowest conduction one. Under biaxial strain the crystal is a film on the named plane with a free face, and under uniaxial stress a bar along the named direction with free sides, both by linear elasticity. Slopes are for the printed orientation under each equivalent plane or direction. The series takes at each sign the one that lowers the energy most, as if the defect could turn. Each charge is oriented and turned by itself, so the difference of two charges' printed slopes needn't be a level's. The values hold only for the printed form and its copies under the host's symmetry. Any form on an unlike site or along an unlike bond (basal instead of along c, or the reverse) wasn't strained, though it can lie close in energy and have slopes of the other sign.", "notes": ["At the charge +2: In the search this pair lay above its separated parts at every Fermi level, so it isn't bound, and would last only while they can't move."], "host_crystal": {"space_group": "P6_3mc", "a_b_c_Å": {"HSE06": [3.105, 3.105, 4.968], "DD-r²SCAN": [3.094, 3.094, 4.951], "r²SCAN": [3.107, 3.107, 4.979]}, "volume_per_atom_Å3": {"HSE06": 10.37, "DD-r²SCAN": 10.26, "r²SCAN": 10.41}, "bulk_modulus_GPa": {"HSE06": 212, "DD-r²SCAN": 220, "r²SCAN": 210}, "elastic_constants_in_HSE06_GPa": {"C11": 406, "C12": 140, "C13": 110, "C33": 381, "C44": 123, "C66": 133}, "band_gap_eV": {"HSE06": 5.62, "DD-r²SCAN": 6.79, "r²SCAN": 4.91}, "gap_under_pressure_meV_per_GPa": {"HSE06": 43.7, "DD-r²SCAN": 43.8, "r²SCAN": 42.1, "G₀W₀": 47.5}, "dipole_to_add_per_unit_charge_for_the_conduction_band_in_HSE06_eV": [12.2, 12.2, 4.4, 0.0, 0.0, 0.0]}, "states": [{"charge": 2, "net_spin_μB": 0, "structure_in_HSE06": {"point_group_within_0.1_Å": "m", "in_words": "One O has 4 Al at 1.85 to 2.01 Å, and lies on a site of N, which in the perfect crystal has 4 neighbours at a mean 1.89 Å. One H lies between the sites, with 1 N at 1.01 Å. One Al lies between the sites, with 2 N at 1.82 Å, 1 O at 1.85 Å, 1 H at 1.99 Å, 1 N at 2.02 Å and 2 Al at 2.57 Å. A site of Al, which in the perfect crystal has 4 neighbours at a mean 1.89 Å, is empty, with 2 N at 1.92 to 1.93 Å, 1 O at 1.96 Å and 1 N at 2.09 Å from its middle.", "nearest_atoms_Å": ["O -1.23 -0.72 -0.58", "Al 0.36 0.20 -0.76", "H 0.51 0.32 1.22", "N 0.37 0.21 2.21", "N 1.91 -0.72 -0.54", "N 0.34 2.00 -0.54", "Al -1.20 -2.55 0.12", "Al -2.81 0.23 0.12", "Al -1.30 -0.76 -2.59", "N 0.34 0.19 -2.78", "Al 2.02 -0.78 -2.46", "Al 0.35 2.13 -2.46"]}, "Bader_charges_and_volumes_in_HSE06": "O -1.78 e and 14.8 Å³; H +0.24 e and 3.0 Å³; Al +2.49 e and 3.7 Å³; the perfect host's Al +2.48 e and 3.7 Å³; the perfect host's N -2.48 e and 17.0 Å³", "elastic_dipole_eV": {"HSE06": [0.0, 0.5, 17.5, 0.7, 1.3, -0.5], "DD-r²SCAN": [-0.3, 0.3, 17.6, 0.8, 1.4, -0.5], "r²SCAN": [0.3, 0.8, 18.0, 0.7, 1.2, -0.5]}, "relaxation_volume_Å3": {"HSE06": 5.1, "DD-r²SCAN": 4.8, "r²SCAN": 5.4}, "relaxation_volume_with_the_Fermi_level_at_the_conduction_band_Å3": {"HSE06": 19.1, "DD-r²SCAN": 18.9, "r²SCAN": 18.9}, "slopes_of_the_formation_energy": {"meV_per_%_of_biaxial_strain": {"(0 0 1)": {"HSE06": 96, "DD-r²SCAN": 99, "r²SCAN": 88}}, "meV_per_%_of_strain_under_uniaxial_stress": {"[1 0 0], [1 1 0]": {"HSE06": 37, "DD-r²SCAN": 39, "r²SCAN": 35}, "[0 1 0]": {"HSE06": 27, "DD-r²SCAN": 28, "r²SCAN": 25}}}}, {"charge": 0, "net_spin_μB": 0, "structure_in_HSE06": {"point_group_within_0.1_Å": "m", "in_words": "One O has 4 Al at 1.85 to 2.02 Å and 1 H at 2.20 Å, and lies 0.20 Å from a site of N, which in the perfect crystal has 4 neighbours at a mean 1.89 Å. One H lies between the sites, with 2 Al at 1.69 Å and 1 Al at 1.89 Å.", "nearest_atoms_Å": ["H -0.79 -0.45 0.62", "O 0.79 0.46 -0.62", "Al 0.54 -1.40 0.15", "Al -0.94 1.16 0.15", "Al 2.27 1.31 0.09", "Al 0.68 0.39 -2.49", "Al -2.36 -1.36 0.11"]}, "Bader_charges_and_volumes_in_HSE06": "O -1.78 e and 14.1 Å³; H -0.85 e and 5.7 Å³", "elastic_dipole_eV": {"HSE06": [1.7, 1.7, 5.5, 0.0, 0.0, 0.0], "DD-r²SCAN": [1.5, 1.5, 5.6, 0.0, 0.0, 0.0], "r²SCAN": [1.6, 1.6, 5.6, 0.0, 0.0, 0.0]}, "relaxation_volume_Å3": {"HSE06": 2.3, "DD-r²SCAN": 2.2, "r²SCAN": 2.4}, "slopes_of_the_formation_energy": {"meV_per_%_of_biaxial_strain": {"(0 0 1)": {"HSE06": -2, "DD-r²SCAN": 1, "r²SCAN": -2}}, "meV_per_%_of_strain_under_uniaxial_stress": {"[1 0 0], [1 1 0], [0 1 0]": {"HSE06": -1, "DD-r²SCAN": 0, "r²SCAN": -1}}}}], "levels": [{"transition": "(+2/0)", "above_the_valence_band_eV": {"HSE06": 2.42, "DD-r²SCAN": 2.89, "r²SCAN": 1.81}, "growth_of_its_distance_from_the_valence_band_meV_per_GPa": {"HSE06": -9, "DD-r²SCAN": -8, "r²SCAN": -9}, "growth_of_its_distance_from_the_conduction_band_meV_per_GPa": {"HSE06": 52, "DD-r²SCAN": 52, "r²SCAN": 52}}], "agreement_of_the_methods": "Each of the defect's volumes and slopes has 3 methods. Of the 8 that aren't close to zero, they agree on every sign, and their range is a median 10% of the largest size. They agree on the order of the charges' volumes.", "series_in_HSE06": {"hydrostatic_pressure": {"volume_change_%": [-1.5, 0.0, 1.5], "pressure_GPa": [3.27, 0.0, -3.08], "band_gap_eV": [5.761, 5.623, 5.485], "charge_+2": {"change_in_formation_energy_meV": [101, 0, -102], "the_same_at_the_conduction_band_meV": [377, 0, -377], "mean_distance_from_O_to_its_4_nearest_Al_Å": [1.936, 1.947, 1.958], "mean_distance_from_H_to_its_1_nearest_N_Å": [1.008, 1.009, 1.01]}, "charge_0": {"change_in_formation_energy_meV": [46, 0, -47], "mean_distance_from_O_to_its_4_nearest_Al_Å": [1.931, 1.942, 1.954], "mean_distance_from_H_to_its_3_nearest_Al_Å": [1.749, 1.756, 1.764]}, "(+2/0)_above_the_valence_band_eV": [2.396, 2.423, 2.45]}, "biaxial_strain_on_(0 0 1)": {"strain_%": [-2.0, -1.0, 0.0, 1.0, 2.0], "stress_GPa": [-10.51, -5.05, 0.0, 4.65, 8.92], "volume_change_per_unit_strain": 1.42, "band_gap_eV": [6.014, 5.84, 5.623, 5.405, 5.189], "rise_of_the_valence_top_beyond_its_mean_slope_meV": [28, -2, 0, -4, -15], "charge_+2": {"change_in_formation_energy_meV": [-137, -100, 0, 84, 151], "the_same_at_the_conduction_band_meV": [646, 335, 0, -351, -716], "mean_distance_from_O_to_its_4_nearest_Al_Å": [1.922, 1.935, 1.947, 1.96, 1.973], "mean_distance_from_H_to_its_1_nearest_N_Å": [1.008, 1.008, 1.009, 1.009, 1.01]}, "charge_0": {"change_in_formation_energy_meV": [-16, -3, 0, -7, -24], "mean_distance_from_O_to_its_4_nearest_Al_Å": [1.921, 1.932, 1.942, 1.954, 1.966], "mean_distance_from_H_to_its_3_nearest_Al_Å": [1.729, 1.743, 1.756, 1.77, 1.784]}, "(+2/0)_above_the_valence_band_eV": [2.483, 2.471, 2.423, 2.377, 2.336]}, "uniaxial_stress_along_[1 0 0]_unless_another_is_named": {"strain_%": [-1.0, 0.0, 1.0], "stress_GPa": [-3.53, 0.0, 3.35], "volume_change_per_unit_strain": 0.51, "band_gap_eV": [5.698, 5.623, 5.544], "charge_+2": {"direction": ["[1 0 0]", null, "[0 1 0]"], "change_in_formation_energy_meV": [-39, 0, 23], "the_same_at_the_conduction_band_meV": [112, 0, -134], "mean_distance_from_O_to_its_4_nearest_Al_Å": [1.943, 1.947, 1.952], "mean_distance_from_H_to_its_1_nearest_N_Å": [1.009, 1.009, 1.009]}, "charge_0": {"change_in_formation_energy_meV": [0, 0, -2], "mean_distance_from_O_to_its_4_nearest_Al_Å": [1.938, 1.942, 1.947], "mean_distance_from_H_to_its_3_nearest_Al_Å": [1.752, 1.756, 1.762]}, "(+2/0)_above_the_valence_band_eV": [2.442, 2.423, 2.41]}}, "run_times": ["HSE06 relaxation and search for lower states of the perfect supercell, in the DFT code (160 atoms): 27 s on one H200.", "HSE06 relaxation and search for lower states, in the DFT code, 2 runs (161 atoms): 38 to 42 s each on one H200.", "HSE06 relaxations and searches for lower states under strain of the perfect supercell, in the DFT code, 3 runs (160 atoms): 37 to 61 s each on one H200.", "HSE06 relaxations and searches for lower states under strain of the perfect supercell, in the DFT code (160 atoms): 39 s on one H100.", "HSE06 relaxations and searches for lower states under strain, in the DFT code, 2 runs (161 atoms): 161 to 172 s each on one H200.", "DD-r²SCAN relaxation and search for lower states of the perfect supercell, in the DFT code (160 atoms): 27 s on one H200.", "DD-r²SCAN relaxation and search for lower states, in the DFT code (161 atoms): 38 s on one H200.", "DD-r²SCAN relaxation and search for lower states, in the DFT code (161 atoms): 33 s on one H100.", "r²SCAN relaxation and search for lower states of the perfect supercell, in the DFT code (160 atoms): 79 s on 8 vCPUs (AMD EPYC).", "r²SCAN relaxation and search for lower states, in the DFT code, 2 runs (161 atoms): 63 to 67 s each on 8 vCPUs (AMD EPYC)."]}